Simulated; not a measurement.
{"series": "Selective deposition: Hf(NMe₂)₄ [tetrakis(dimethylamido)hafnium] on a layer of each inhibitor on bare amorphous HfO₂", "what_changes": "the inhibitor", "about": "These values are gathered from the members' own records, and the series may have further members that aren't given here. A pair of members is compared in the methods that have both. The methods disagree on it if two put it in opposite orders, each by more than any stated margin, and it's otherwise too close to tell if one is within that margin. Signs are counted likewise. A percentage is null where the mean size is within the margin. Agreement between methods doesn't show that they're right.", "quantities": [{"quantity": "the whole precursor's adsorption energy on the full layer, in eV", "methods_and_checks": ["Plane-wave PAW DFT on slabs in the DFT code. Learned potentials proposed the structures, r²SCAN+rVV10 converged them, and any other method is a single point on those. Energies have no zero-point terms. Each member has the fastest of its searched reactions, by transition-state theory at 250 °C and 10 Pa, so the sort can change along the series. A product can fall back until its by-product leaves, or until a further step uses it up, which is assumed to take a second. An H atom that splits off an arriving molecule on a metal is assumed not to return. The layer is one packing in a small periodic cell, on an ideal slab, and a missing molecule repeats in every cell. A real layer has a range of gaps, and boundaries and dirt, and can spread aside to make room. A co-reactant can also change it, as by hydrolysing a silane's remaining ligands. So these numbers don't say whether a real film grows. No barrier in a layer has been checked against a measurement. Forty cases on layers were searched again, from another seed and with twice the effort. In r²SCAN+rVV10, 76 bound states moved by 0.06 eV on average (5% of the binding), and three were lower by 0.2 to 0.9 eV. 126 reactions' tops moved by 0.15 eV (13% of their mean distance from the gas's level): 12 were lower by 0.2 to 1.3 eV, and 14 higher by 0.2 to 1.0. So the fastest rate at 250 °C moved over a hundredfold on 17 of 75 faces. Both searches share their potentials and their rules for sites, and can miss the same path. These are calculated steps on ideal slabs, and no forecast of whether or where a film grows, even where the methods agree. A rule that we built on such steps called 22 of 50 published cases of selective deposition rightly (44%), where always saying “no selectivity” gets 25."], "members": [{"member": "BuSH [butanethiol]", "r²SCAN+rVV10": -3.26, "rev-vdW-DF2": -2.65, "optB88-vdW": -3.09, "HSE06-D3(BJ)": -3.34, "ωB97M-V": -3.61}, {"member": "SiMe₃(NMe₂) [(dimethylamino)trimethylsilane]", "r²SCAN+rVV10": -2.08, "rev-vdW-DF2": -1.45, "optB88-vdW": -1.94, "HSE06-D3(BJ)": -2.11, "ωB97M-V": -2.38}, {"member": "aniline", "r²SCAN+rVV10": -1.8, "rev-vdW-DF2": -1.42, "optB88-vdW": -1.85, "HSE06-D3(BJ)": -1.88, "ωB97M-V": -1.96}], "agreement": {"margin": 0.1, "all methods": {"on_each_member's_sign": {"agree": 3, "disagree": 0}, "on_each_pair's_order": {"agree": 2, "disagree": 0, "too_close_to_tell": 1}}, "rev-vdW-DF2 against r²SCAN+rVV10": {"on_each_member's_sign": {"agree": 3, "disagree": 0}, "on_each_pair's_order": {"agree": 2, "disagree": 0, "too_close_to_tell": 1}, "mean_difference": 0.54, "mean_absolute_difference_as_percent_of_the_mean_size": 22.7, "mean_absolute_difference_in_changes_between_members_as_percent_of_their_mean_size": 17.1}, "optB88-vdW against r²SCAN+rVV10": {"on_each_member's_sign": {"agree": 3, "disagree": 0}, "on_each_pair's_order": {"agree": 2, "disagree": 0, "too_close_to_tell": 1}, "mean_difference": 0.0867, "mean_absolute_difference_as_percent_of_the_mean_size": 5.0, "mean_absolute_difference_in_changes_between_members_as_percent_of_their_mean_size": 15.1}, "HSE06-D3(BJ) against r²SCAN+rVV10": {"on_each_member's_sign": {"agree": 3, "disagree": 0}, "on_each_pair's_order": {"agree": 3, "disagree": 0}, "mean_difference": -0.0633, "mean_absolute_difference_as_percent_of_the_mean_size": 2.7, "mean_absolute_difference_in_changes_between_members_as_percent_of_their_mean_size": 3.4}, "ωB97M-V against r²SCAN+rVV10": {"on_each_member's_sign": {"agree": 3, "disagree": 0}, "on_each_pair's_order": {"agree": 3, "disagree": 0}, "mean_difference": -0.27, "mean_absolute_difference_as_percent_of_the_mean_size": 11.3, "mean_absolute_difference_in_changes_between_members_as_percent_of_their_mean_size": 13.0}}}, {"quantity": "the energy of the fastest reaction's top on the full layer, from the reactants, in eV", "methods_and_checks": ["Plane-wave PAW DFT on slabs in the DFT code. Learned potentials proposed the structures, r²SCAN+rVV10 converged them, and any other method is a single point on those. Energies have no zero-point terms. Each member has the fastest of its searched reactions, by transition-state theory at 250 °C and 10 Pa, so the sort can change along the series. A product can fall back until its by-product leaves, or until a further step uses it up, which is assumed to take a second. An H atom that splits off an arriving molecule on a metal is assumed not to return. The layer is one packing in a small periodic cell, on an ideal slab, and a missing molecule repeats in every cell. A real layer has a range of gaps, and boundaries and dirt, and can spread aside to make room. A co-reactant can also change it, as by hydrolysing a silane's remaining ligands. So these numbers don't say whether a real film grows. No barrier in a layer has been checked against a measurement. Forty cases on layers were searched again, from another seed and with twice the effort. In r²SCAN+rVV10, 76 bound states moved by 0.06 eV on average (5% of the binding), and three were lower by 0.2 to 0.9 eV. 126 reactions' tops moved by 0.15 eV (13% of their mean distance from the gas's level): 12 were lower by 0.2 to 1.3 eV, and 14 higher by 0.2 to 1.0. So the fastest rate at 250 °C moved over a hundredfold on 17 of 75 faces. Both searches share their potentials and their rules for sites, and can miss the same path. These are calculated steps on ideal slabs, and no forecast of whether or where a film grows, even where the methods agree. A rule that we built on such steps called 22 of 50 published cases of selective deposition rightly (44%), where always saying “no selectivity” gets 25."], "members": [{"member": "BuSH [butanethiol]", "note": "Hf(NMe₂)₄ → Hf(NMe₂)₃* + NMe₂*. Somewhere on its path other bonds changed too, or an inhibitor was pushed up.", "r²SCAN+rVV10": -1.95, "rev-vdW-DF2": -1.51, "optB88-vdW": -1.97, "HSE06-D3(BJ)": -2.06, "ωB97M-V": -2.13}, {"member": "SiMe₃(NMe₂) [(dimethylamino)trimethylsilane]", "note": "O–[C₃H₉Si]* + Hf(NMe₂)₄ → O–Hf(NMe₂)₃* + [C₃H₉Si]NMe₂, where the inhibitor's group is in square brackets. Somewhere on its path other bonds changed too, or an inhibitor was pushed up.", "r²SCAN+rVV10": -0.72, "rev-vdW-DF2": -0.27, "optB88-vdW": -0.69, "HSE06-D3(BJ)": -0.79, "ωB97M-V": -1.01}, {"member": "aniline", "note": "[C₆H₅N]H* + Hf(NMe₂)₄ → [C₆H₅N]Hf(NMe₂)₃* + HNMe₂, where the inhibitor's group is in square brackets. Somewhere on its path other bonds changed too, or an inhibitor was pushed up.", "r²SCAN+rVV10": 0.23, "rev-vdW-DF2": 0.55, "optB88-vdW": 0.16, "HSE06-D3(BJ)": 0.18, "ωB97M-V": 0.23}], "agreement": {"margin": 0.1, "all methods": {"on_each_member's_sign": {"agree": 3, "disagree": 0}, "on_each_pair's_order": {"agree": 3, "disagree": 0}}, "rev-vdW-DF2 against r²SCAN+rVV10": {"on_each_member's_sign": {"agree": 3, "disagree": 0}, "on_each_pair's_order": {"agree": 3, "disagree": 0}, "mean_difference": 0.403, "mean_absolute_difference_as_percent_of_the_mean_size": 41.7, "mean_absolute_difference_in_changes_between_members_as_percent_of_their_mean_size": 6.0}, "optB88-vdW against r²SCAN+rVV10": {"on_each_member's_sign": {"agree": 3, "disagree": 0}, "on_each_pair's_order": {"agree": 3, "disagree": 0}, "mean_difference": -0.02, "mean_absolute_difference_as_percent_of_the_mean_size": 4.1, "mean_absolute_difference_in_changes_between_members_as_percent_of_their_mean_size": 4.6}, "HSE06-D3(BJ) against r²SCAN+rVV10": {"on_each_member's_sign": {"agree": 3, "disagree": 0}, "on_each_pair's_order": {"agree": 3, "disagree": 0}, "mean_difference": -0.0767, "mean_absolute_difference_as_percent_of_the_mean_size": 7.9, "mean_absolute_difference_in_changes_between_members_as_percent_of_their_mean_size": 2.8}, "ωB97M-V against r²SCAN+rVV10": {"on_each_member's_sign": {"agree": 3, "disagree": 0}, "on_each_pair's_order": {"agree": 3, "disagree": 0}, "mean_difference": -0.157, "mean_absolute_difference_as_percent_of_the_mean_size": 16.2, "mean_absolute_difference_in_changes_between_members_as_percent_of_their_mean_size": 13.3}}}]}